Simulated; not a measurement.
{"material": "I-42d AgAlTe₂(101) on F-43m YNiBi(110)", "family": "junctions of semiconductors and insulators", "design": {"substrate": "YNiBi", "film": "AgAlTe2", "fit": 1}, "method": "One abrupt interface between two stoichiometric slabs in vacuum, at 0 K, with the film strained to the substrate. Indices are on the axes of each space group's standard setting. Each crystal was relaxed beforehand in r²SCAN+rVV10 in VASP. The learned potential PET-MAD ranked its faces and endings, and with D3 chose the arrangement, and but for magnetic metals and some other magnets set the film's thinning and inner displacements and each slab's far face, which DFT holds as they are. r²SCAN+rVV10 in our DFT code (PAW, 480 eV, dipole correction) relaxed up to 6 Å on each side of the interface, and the same atoms of each slab alone, for up to three pairs of endings. The values are those of the pair with the highest work of separation less the cost of its two cuts, which is the potential's less what the bare slabs gain in DFT. Band edges are those of the unstrained bulk crystals in HSE06, plus any spin–orbit shift from r²SCAN in VASP, lined up by the atoms' potentials in each slab's middle, and followed to the interface along any field there.", "check_against_measurements": {"summary": "The valence offsets were compared with published measurements on 103 pairs, whatever face was measured, and the conduction offsets on 40, many of them derived from measured gaps. They were 0.91 and 0.93 eV off (root mean square). Half of the valence offsets were within 0.38 eV, but 19 missed by over 1 eV, and the worst by 3.9 eV. Sorted afterwards, those with a face that is said to be made neutral by a partly filled plane, or with a warning of a field, did no better than predicting no change, and those with a gap of over 6 eV were about 1.2 eV off. The work and the dipole are unchecked. About a fifth of the library was added after this comparison: most of its magnets, ordered alloys and semimetals, every crystal of over 24 atoms, and those with Pr, Nd or a noble gas.", "properties": {"valence offset": {"bar": "missed, with a mean error in a change of 0.92 eV, against a bar of 0.35 and 1.76 for predicting no change", "least_change_taken_as_resolved": "0.95 eV"}, "conduction offset": {"bar": "missed, with a mean error in a change of 0.70 eV, against a bar of 0.35 and 1.42 for predicting no change", "least_change_taken_as_resolved": "0.95 eV"}}}, "known_limit": "Our DFT code often warns that a k-mesh, which is shifted off Γ, lacks the crystal's symmetry. For 107 bulk crystals with that warning, the HSE06 gaps were within 0.1 eV of VASP's. Its effect on the slabs is untested.", "warnings": ["Spin–orbit coupling may close or invert YNiBi's gap, which these edges don't allow for, so they may be out by a few tenths of an eV.", "Nothing tests how far the two crystals would react in time, or whether this interface could be grown. Other faces, endings or oxygen contents can give very different values."], "substrate": {"formula": "YNiBi", "space_group": "F-43m", "lattice_lengths_A": [6.427, 6.427, 6.427], "face": "(110)", "cells_in_the_ending": 1, "outer_planes_before_relaxing": "YNiBi, YNiBi at 2.3 Å", "on_the_relaxed_bare_face": "each element's outermost atom lies at a depth of 0.0 Å for Bi, 0.2 Å for Y and 0.4 Å for Ni", "hse06_gap_eV": 0.22, "r2scan_rvv10_gap_without_spin_orbit_coupling_eV": 0.3, "spin_orbit_coupling_included": true, "bare_ionisation_energy_eV": 3.68, "bare_electron_affinity_eV": 3.46}, "film": {"formula": "AgAlTe2", "space_group": "I-42d", "lattice_lengths_A": [6.338, 6.338, 12.03], "face": "(101)", "cells_in_the_ending": 1, "outer_planes_before_relaxing": "Te, Al at 0.6 Å, Te at 1.3 Å, Al at 2.0 Å", "on_the_relaxed_bare_face": "each element's outermost atom lies at a depth of 0.0 Å for Te, 1.3 Å for Al and 3.2 Å for Ag", "note": "The lattice lengths are the unstrained crystal's, and the bare levels the strained film's.", "hse06_gap_eV": 1.96, "r2scan_rvv10_gap_without_spin_orbit_coupling_eV": 1.71, "spin_orbit_coupling_included": true, "bare_ionisation_energy_eV": 5.57, "bare_electron_affinity_eV": 3.61}, "fit": "2 cells of AgAlTe₂(101) on 3 of YNiBi(110), with [010] along [001], in 87.6 Å² and 154 atoms; the film is strained by +1.4% and +0.3% in the plane and −0.9% along its normal", "values": {"valence_offset_eV": -1.13, "conduction_offset_eV": 0.61, "work_of_separation_J_per_m2": 1.08, "shortest_distance_across_A": 2.33, "interface_dipole_eV": 0.76, "alignment": "straddling (type I), with the lower conduction edge in YNiBi and the higher valence edge in YNiBi"}, "standard_errors": {"work_of_separation_J_per_m2": 0.02, "valence_offset_eV": 0.09, "conduction_offset_eV": 0.09, "interface_dipole_eV": 0.04, "shortest_distance_across_A": 0.11}, "definitions": {"valence_offset_eV": "The film's valence edge less the substrate's.", "conduction_offset_eV": "The film's conduction edge less the substrate's.", "work_of_separation_J_per_m2": "The energy to part the interface into two relaxed slabs, with the film still strained.", "shortest_distance_across_A": "The shortest distance between an atom of the substrate and one of the film.", "interface_dipole_eV": "How far joining raises the film's levels against the substrate's, from where a common vacuum level puts them.", "standard_errors": "Rough allowances for tied endings, a field in a slab, charge in r²SCAN's bands or a semimetal's gap on the k-mesh. They aren't statistical, and leave out the method's own error."}, "search": ["the learned potential PET-MAD, with D3's dispersion, relaxed 32 placings of 2 pairs of endings, and has a work of separation of 1.01 J/m² for this one", "YNiBi ends, before relaxing and in one cell of its face, in YNiBi, YNiBi at 2.3 Å", "AgAlTe₂ ends, before relaxing and in one cell of its face, in Te, Al at 0.6 Å, Te at 1.3 Å, Al at 2.0 Å"], "other_endings": ["in the same DFT with AgAlTe₂ ending in Ag, Te at 0.7 Å, Ag at 1.4 Å, Te at 2.2 Å, which ranks 0.03 J/m² behind: valence offset −0.95 eV, conduction offset +0.80 eV, dipole +0.83 eV and work of separation 1.04 J/m², with a bare ionisation energy of 5.46 eV for AgAlTe₂ and Te–Ni nearest across (its joined cell's furthest atom, of Ag, moved 2.29 Å; less sure, for a rearranged joined cell and a rearranged bare slab)", "another pair of endings ties with the first, in this ranking or in the potential's alone, so its values could have come first"], "bonding": "shortest distance across 2.33 Å (Al–Ni, the film's atom first); contacts within 1.17 times their covalent radii and 0.7 Å of both atoms' shortest: Al–Ni 1.1 per nm² at 2.33 Å, Te–Ni 2.3 per nm² at 2.51–2.75 Å, Al–Bi 1.1 per nm² at 2.76 Å, Te–Y 3.4 per nm² at 2.91–3.27 Å, Te–Bi 1.1 per nm² at 3.19 Å", "structure": {"cell_A": [[0.0, 6.427, 0.0], [-13.635, 0.0, 0.0], [0.0, 0.0, 57.6]], "symbols": "Y Ni Bi Y Ni Bi Y Ni Bi Y Ni Bi Y Ni Bi Y Ni Bi Y Ni Bi Y Ni Bi Y Ni Bi Y Ni Bi Y Ni Bi Y Ni Bi Y Ni Bi Y Ni Bi Y Ni Bi Y Ni Bi Y Ni Bi Y Ni Bi Y Ni Bi Y Ni Bi Y Ni Bi Y Ni Bi Y Ni Bi Y Ni Bi Y Ni Bi Y Ni Bi Y Ni Bi Y Ni Bi Y Ni Bi Y Ni Bi Ag Te Ag Te Al Te Al Te Ag Te Ag Te Al Te Al Te Ag Te Ag Te Al Te Al Te Ag Te Ag Te Al Te Al Te Ag Te Ag Te Al Te Al Te Ag Te Ag Te Al Te Al Te Ag Te Ag Te Al Te Al Te Ag Te Ag Te Al Te Al Te", "substrate_atoms": 90, "positions_from_the_learned_potential_A": [[-6.82, 3.21, 7.16], [-9.09, 1.53, 7.32], [-6.82, 0.04, 6.99], [-9.09, 6.43, 9.38], [-6.82, 4.82, 9.37], [-9.09, 3.23, 9.4], [-6.82, 3.21, 11.68], [-9.09, 1.61, 11.68], [-6.82, 0.0, 11.68], [-9.09, 0.0, 13.95], [-6.82, 4.82, 13.95], [-9.09, 3.21, 13.95], [-6.82, 3.21, 16.22], [-9.09, 1.61, 16.22], [-6.82, 0.0, 16.22], [-9.09, 0.0, 18.5], [-6.82, 4.82, 18.5], [-9.09, 3.21, 18.5], [-6.82, 3.21, 20.77], [-9.09, 1.61, 20.77], [-6.82, 0.0, 20.77], [-9.1, 0.01, 23.05], [-6.82, 4.82, 23.05], [-9.09, 3.22, 23.04], [-6.84, 3.21, 25.34], [-9.1, 1.65, 25.32], [-6.81, 6.42, 25.34], [-9.05, 0.07, 27.58], [-6.81, 4.77, 27.67], [-9.18, 3.37, 27.53], [-2.28, 3.21, 7.16], [-4.55, 1.53, 7.32], [-2.27, 0.04, 6.99], [-4.55, 6.43, 9.38], [-2.27, 4.82, 9.37], [-4.55, 3.23, 9.4], [-2.27, 3.21, 11.68], [-4.54, 1.61, 11.68], [-2.27, 0.0, 11.68], [-4.54, 0.0, 13.95], [-2.27, 4.82, 13.95], [-4.54, 3.21, 13.95], [-2.27, 3.21, 16.22], [-4.54, 1.61, 16.22], [-2.27, 0.0, 16.22], [-4.54, 0.0, 18.5], [-2.27, 4.82, 18.5], [-4.54, 3.21, 18.5], [-2.27, 3.21, 20.77], [-4.54, 1.61, 20.77], [-2.27, 0.0, 20.77], [-4.54, 6.41, 23.03], [-2.27, 4.82, 23.02], [-4.55, 3.2, 23.05], [-2.23, 3.2, 25.28], [-4.55, 1.53, 25.31], [-2.26, 0.01, 25.32], [-4.57, 6.41, 27.63], [-2.21, 4.84, 27.42], [-4.51, 3.19, 27.5], [-11.37, 3.21, 7.16], [-0.0, 1.53, 7.32], [-11.36, 0.04, 6.99], [-0.0, 6.43, 9.38], [-11.36, 4.82, 9.37], [-0.0, 3.23, 9.4], [-11.36, 3.21, 11.68], [0.0, 1.61, 11.68], [-11.36, 0.0, 11.68], [0.0, 0.0, 13.95], [-11.36, 4.82, 13.95], [0.0, 3.21, 13.95], [-11.36, 3.21, 16.22], [0.0, 1.61, 16.22], [-11.36, 0.0, 16.22], [0.0, 0.0, 18.5], [-11.36, 4.82, 18.5], [0.0, 3.21, 18.5], [-11.36, 3.21, 20.77], [0.0, 1.61, 20.77], [-11.36, 0.0, 20.77], [-13.63, 6.43, 23.04], [-11.36, 4.84, 23.02], [-13.63, 3.21, 23.02], [-11.38, 3.26, 25.29], [-13.61, 1.62, 25.32], [-11.38, 0.04, 25.34], [-0.02, 0.15, 27.74], [-11.38, 5.01, 27.66], [-13.58, 3.38, 27.52], [-4.59, 0.45, 49.8], [-3.11, 2.46, 50.61], [-1.74, 0.63, 49.12], [-5.93, 4.88, 48.71], [-3.77, 3.36, 48.28], [-1.73, 4.86, 47.48], [-6.43, 0.22, 46.81], [-4.44, 1.82, 46.23], [-2.29, 0.25, 45.43], [-7.04, 5.18, 44.72], [-4.98, 3.44, 44.01], [-2.84, 5.04, 43.24], [-0.85, 3.43, 42.63], [-5.6, 1.67, 41.94], [-3.51, 0.22, 41.26], [-1.5, 1.82, 40.66], [-6.15, 3.46, 39.88], [-4.07, 5.18, 39.17], [-2.02, 3.44, 38.45], [-6.7, 1.83, 37.68], [-4.71, 0.22, 37.08], [-2.64, 1.67, 36.39], [-0.54, 0.22, 35.71], [-5.36, 5.03, 35.11], [-3.18, 3.51, 34.4], [-1.07, 5.11, 33.65], [-5.95, 0.01, 32.71], [-3.81, 1.82, 32.28], [-1.68, 0.34, 31.75], [-6.63, 4.86, 30.41], [-4.45, 3.33, 30.25], [-2.69, 5.3, 29.85], [-11.41, 3.66, 49.8], [-9.93, 5.67, 50.61], [-8.56, 3.84, 49.12], [-12.74, 1.67, 48.71], [-10.59, 0.15, 48.28], [-8.54, 1.65, 47.48], [-13.24, 3.43, 46.81], [-11.25, 5.04, 46.23], [-9.11, 3.46, 45.43], [-0.22, 1.97, 44.72], [-11.8, 0.22, 44.01], [-9.66, 1.83, 43.24], [-7.67, 0.22, 42.63], [-12.42, 4.88, 41.94], [-10.32, 3.44, 41.26], [-8.32, 5.03, 40.66], [-12.97, 0.25, 39.88], [-10.89, 1.97, 39.17], [-8.84, 0.22, 38.45], [-13.52, 5.04, 37.68], [-11.53, 3.43, 37.08], [-9.45, 4.88, 36.39], [-7.36, 3.44, 35.71], [-12.17, 1.82, 35.11], [-9.98, 0.27, 34.31], [-7.84, 1.95, 33.62], [-12.74, 3.24, 32.78], [-10.64, 4.93, 32.2], [-8.59, 3.47, 31.62], [-13.23, 1.42, 30.66], [-11.29, 5.97, 29.84], [-9.18, 1.39, 30.18]], "relaxed_positions_A": [[-6.82, 3.21, 7.16], [-9.09, 1.53, 7.32], [-6.82, 0.04, 6.99], [-9.09, 6.43, 9.38], [-6.82, 4.82, 9.37], [-9.09, 3.23, 9.4], [-6.82, 3.21, 11.68], [-9.09, 1.61, 11.68], [-6.82, 0.0, 11.68], [-9.09, 0.0, 13.95], [-6.82, 4.82, 13.95], [-9.09, 3.21, 13.95], [-6.82, 3.21, 16.22], [-9.09, 1.61, 16.22], [-6.82, 0.0, 16.22], [-9.09, 0.0, 18.5], [-6.82, 4.82, 18.5], [-9.09, 3.21, 18.5], [-6.82, 3.21, 20.77], [-9.09, 1.61, 20.77], [-6.82, 0.0, 20.77], [-9.09, 0.02, 23.07], [-6.82, 4.82, 23.06], [-9.09, 3.23, 23.04], [-6.83, 3.19, 25.33], [-9.1, 1.65, 25.37], [-6.8, 6.41, 25.35], [-9.04, 0.04, 27.59], [-6.82, 4.75, 27.63], [-9.18, 3.38, 27.5], [-2.28, 3.21, 7.16], [-4.55, 1.53, 7.32], [-2.27, 0.04, 6.99], [-4.55, 6.43, 9.38], [-2.27, 4.82, 9.37], [-4.55, 3.23, 9.4], [-2.27, 3.21, 11.68], [-4.54, 1.61, 11.68], [-2.27, 0.0, 11.68], [-4.54, 0.0, 13.95], [-2.27, 4.82, 13.95], [-4.54, 3.21, 13.95], [-2.27, 3.21, 16.22], [-4.54, 1.61, 16.22], [-2.27, 0.0, 16.22], [-4.54, 0.0, 18.5], [-2.27, 4.82, 18.5], [-4.54, 3.21, 18.5], [-2.27, 3.21, 20.77], [-4.54, 1.61, 20.77], [-2.27, 0.0, 20.77], [-4.54, 6.41, 23.04], [-2.27, 4.82, 23.02], [-4.55, 3.2, 23.05], [-2.21, 3.21, 25.26], [-4.55, 1.53, 25.33], [-2.26, 0.01, 25.31], [-4.53, 6.38, 27.67], [-2.26, 4.85, 27.4], [-4.51, 3.18, 27.47], [-11.37, 3.21, 7.16], [-0.0, 1.53, 7.32], [-11.36, 0.04, 6.99], [-0.0, 6.43, 9.38], [-11.36, 4.82, 9.37], [-0.0, 3.23, 9.4], [-11.36, 3.21, 11.68], [0.0, 1.61, 11.68], [-11.36, 0.0, 11.68], [0.0, 0.0, 13.95], [-11.36, 4.82, 13.95], [0.0, 3.21, 13.95], [-11.36, 3.21, 16.22], [0.0, 1.61, 16.22], [-11.36, 0.0, 16.22], [0.0, 0.0, 18.5], [-11.36, 4.82, 18.5], [0.0, 3.21, 18.5], [-11.36, 3.21, 20.77], [0.0, 1.61, 20.77], [-11.36, 0.0, 20.77], [-13.63, 6.42, 23.04], [-11.35, 4.84, 23.03], [-13.62, 3.21, 23.0], [-11.41, 3.24, 25.28], [-13.62, 1.61, 25.27], [-11.38, 0.03, 25.34], [-0.05, 0.17, 27.7], [-11.35, 5.01, 27.66], [-13.6, 3.36, 27.51], [-4.6, 0.46, 49.79], [-3.13, 2.47, 50.6], [-1.76, 0.64, 49.12], [-5.94, 4.89, 48.71], [-3.79, 3.37, 48.28], [-1.74, 4.87, 47.48], [-6.44, 0.23, 46.81], [-4.45, 1.83, 46.23], [-2.31, 0.25, 45.43], [-7.05, 5.19, 44.72], [-5.0, 3.44, 44.01], [-2.86, 5.05, 43.23], [-0.87, 3.44, 42.63], [-5.61, 1.68, 41.94], [-3.52, 0.23, 41.26], [-1.51, 1.82, 40.66], [-6.16, 3.47, 39.87], [-4.09, 5.19, 39.16], [-2.03, 3.44, 38.45], [-6.71, 1.84, 37.68], [-4.72, 0.22, 37.08], [-2.65, 1.68, 36.38], [-0.56, 0.23, 35.7], [-5.37, 5.04, 35.1], [-3.2, 3.51, 34.38], [-1.08, 5.11, 33.66], [-5.98, -0.01, 32.69], [-3.84, 1.81, 32.28], [-1.71, 0.34, 31.74], [-6.61, 4.9, 30.37], [-4.43, 3.33, 30.23], [-2.6, 5.21, 29.86], [-11.42, 3.67, 49.79], [-9.95, 5.68, 50.6], [-8.57, 3.85, 49.12], [-12.76, 1.68, 48.71], [-10.6, 0.15, 48.28], [-8.56, 1.66, 47.48], [-13.26, 3.44, 46.81], [-11.27, 5.05, 46.23], [-9.13, 3.47, 45.43], [-0.23, 1.98, 44.72], [-11.81, 0.23, 44.01], [-9.67, 1.84, 43.23], [-7.69, 0.22, 42.63], [-12.43, 4.89, 41.94], [-10.34, 3.44, 41.26], [-8.33, 5.04, 40.66], [-12.98, 0.25, 39.87], [-10.91, 1.98, 39.16], [-8.85, 0.23, 38.45], [-13.53, 5.05, 37.68], [-11.54, 3.44, 37.08], [-9.47, 4.89, 36.38], [-7.38, 3.44, 35.7], [-12.19, 1.82, 35.1], [-9.99, 0.3, 34.29], [-7.85, 1.97, 33.6], [-12.72, 3.26, 32.76], [-10.64, 4.99, 32.18], [-8.57, 3.53, 31.61], [-13.25, 1.41, 30.7], [-11.34, 5.97, 29.79], [-9.23, 1.52, 30.09]], "largest_force_eV_per_A": 0.025}, "run_times": ["structure search with the learned potential PET-MAD and D3 (154 atoms): 325 s on 16 vCPUs (AMD EPYC).", "r²SCAN+rVV10 potentials and edges of a bulk crystal in our DFT code, 2 runs (3 to 8 atoms): 5 to 10 s each on 16 vCPUs (AMD EPYC).", "HSE06 band edges of a bulk crystal in our DFT code, 2 runs (3 to 8 atoms): 12 to 17 s each on 16 vCPUs (AMD EPYC).", "r²SCAN+rVV10 relaxation of a slab in our DFT code, 5 runs (64 to 154 atoms): 164 to 1,502 s each on 16 vCPUs (Intel Xeon).", "r²SCAN+rVV10 single point of a slab in our DFT code, 5 runs (64 to 154 atoms): 75 to 750 s each on 16 vCPUs (Intel Xeon)."]}